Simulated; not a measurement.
{"series": "Selective deposition: Ru(tmm)(CO)₃ [tricarbonyl(trimethylenemethane)ruthenium] on a layer of CF₃C₂H₄SH [3,3,3-trifluoropropanethiol] on each surface", "what_changes": "the surface", "about": "These values are gathered from the members' own records, and the series may have further members that aren't given here. A pair of members is compared in the methods that have both. The methods disagree on it if two put it in opposite orders, each by more than any stated margin, and it's otherwise too close to tell if one is within that margin. Signs are counted likewise. A percentage is null where the mean size is within the margin. Agreement between methods doesn't show that they're right.", "quantities": [{"quantity": "the whole precursor's adsorption energy on the full layer, in eV", "methods_and_checks": ["Plane-wave PAW DFT on slabs in the DFT code. Learned potentials proposed the structures, r²SCAN+rVV10 converged them, and any other method is a single point on those. Energies have no zero-point terms. Each member has the fastest of its searched reactions, by transition-state theory at 250 °C and 10 Pa, so the sort can change along the series. A product can fall back until its by-product leaves, or until a further step uses it up, which is assumed to take a second. An H atom that splits off an arriving molecule on a metal is assumed not to return. The layer is one packing in a small periodic cell, on an ideal slab, and a missing molecule repeats in every cell. A real layer has a range of gaps, and boundaries and dirt, and can spread aside to make room. A co-reactant can also change it, as by hydrolysing a silane's remaining ligands. So these numbers don't say whether a real film grows. No barrier in a layer has been checked against a measurement. Forty cases on layers were searched again, from another seed and with twice the effort. In r²SCAN+rVV10, 76 bound states moved by 0.06 eV on average (5% of the binding), and three were lower by 0.2 to 0.9 eV. 126 reactions' tops moved by 0.15 eV (13% of their mean distance from the gas's level): 12 were lower by 0.2 to 1.3 eV, and 14 higher by 0.2 to 1.0. So the fastest rate at 250 °C moved over a hundredfold on 17 of 75 faces. Both searches share their potentials and their rules for sites, and can miss the same path. These are calculated steps on ideal slabs, and no forecast of whether or where a film grows, even where the methods agree. A rule that we built on such steps called 22 of 50 published cases of selective deposition rightly (44%), where always saying “no selectivity” gets 25."], "members": [{"member": "bare Ru(0001)", "r²SCAN+rVV10": -0.31, "rev-vdW-DF2": -0.23, "optB88-vdW": -0.39}]}, {"quantity": "the energy of the fastest reaction's top on the full layer, from the reactants, in eV", "methods_and_checks": ["Plane-wave PAW DFT on slabs in the DFT code. Learned potentials proposed the structures, r²SCAN+rVV10 converged them, and any other method is a single point on those. Energies have no zero-point terms. Each member has the fastest of its searched reactions, by transition-state theory at 250 °C and 10 Pa, so the sort can change along the series. A product can fall back until its by-product leaves, or until a further step uses it up, which is assumed to take a second. An H atom that splits off an arriving molecule on a metal is assumed not to return. The layer is one packing in a small periodic cell, on an ideal slab, and a missing molecule repeats in every cell. A real layer has a range of gaps, and boundaries and dirt, and can spread aside to make room. A co-reactant can also change it, as by hydrolysing a silane's remaining ligands. So these numbers don't say whether a real film grows. No barrier in a layer has been checked against a measurement. Forty cases on layers were searched again, from another seed and with twice the effort. In r²SCAN+rVV10, 76 bound states moved by 0.06 eV on average (5% of the binding), and three were lower by 0.2 to 0.9 eV. 126 reactions' tops moved by 0.15 eV (13% of their mean distance from the gas's level): 12 were lower by 0.2 to 1.3 eV, and 14 higher by 0.2 to 1.0. So the fastest rate at 250 °C moved over a hundredfold on 17 of 75 faces. Both searches share their potentials and their rules for sites, and can miss the same path. These are calculated steps on ideal slabs, and no forecast of whether or where a film grows, even where the methods agree. A rule that we built on such steps called 22 of 50 published cases of selective deposition rightly (44%), where always saying “no selectivity” gets 25."], "members": [{"member": "bare Ru(0001)", "note": "Ru(tmm)(CO)₃ → Ru(tmm)(CO)₂* + CO*. Its top is a constrained structure, and no saddle. Somewhere on its path inhibitors have moved across the face, with no barrier calculated for that.", "r²SCAN+rVV10": 5.39, "rev-vdW-DF2": 5.9, "optB88-vdW": 5.8}]}, {"quantity": "the whole precursor's adsorption energy on the layer with one molecule missing, in eV", "methods_and_checks": ["Plane-wave PAW DFT on slabs in the DFT code. Learned potentials proposed the structures, r²SCAN+rVV10 converged them, and any other method is a single point on those. Energies have no zero-point terms. Each member has the fastest of its searched reactions, by transition-state theory at 250 °C and 10 Pa, so the sort can change along the series. A product can fall back until its by-product leaves, or until a further step uses it up, which is assumed to take a second. An H atom that splits off an arriving molecule on a metal is assumed not to return. The layer is one packing in a small periodic cell, on an ideal slab, and a missing molecule repeats in every cell. A real layer has a range of gaps, and boundaries and dirt, and can spread aside to make room. A co-reactant can also change it, as by hydrolysing a silane's remaining ligands. So these numbers don't say whether a real film grows. No barrier in a layer has been checked against a measurement. Forty cases on layers were searched again, from another seed and with twice the effort. In r²SCAN+rVV10, 76 bound states moved by 0.06 eV on average (5% of the binding), and three were lower by 0.2 to 0.9 eV. 126 reactions' tops moved by 0.15 eV (13% of their mean distance from the gas's level): 12 were lower by 0.2 to 1.3 eV, and 14 higher by 0.2 to 1.0. So the fastest rate at 250 °C moved over a hundredfold on 17 of 75 faces. Both searches share their potentials and their rules for sites, and can miss the same path. These are calculated steps on ideal slabs, and no forecast of whether or where a film grows, even where the methods agree. A rule that we built on such steps called 22 of 50 published cases of selective deposition rightly (44%), where always saying “no selectivity” gets 25."], "members": [{"member": "bare Ru(0001)", "r²SCAN+rVV10": -0.7, "rev-vdW-DF2": -0.58, "optB88-vdW": -0.84}]}, {"quantity": "the energy of the fastest reaction's top on the layer with one molecule missing, from the reactants, in eV", "methods_and_checks": ["Plane-wave PAW DFT on slabs in the DFT code. Learned potentials proposed the structures, r²SCAN+rVV10 converged them, and any other method is a single point on those. Energies have no zero-point terms. Each member has the fastest of its searched reactions, by transition-state theory at 250 °C and 10 Pa, so the sort can change along the series. A product can fall back until its by-product leaves, or until a further step uses it up, which is assumed to take a second. An H atom that splits off an arriving molecule on a metal is assumed not to return. The layer is one packing in a small periodic cell, on an ideal slab, and a missing molecule repeats in every cell. A real layer has a range of gaps, and boundaries and dirt, and can spread aside to make room. A co-reactant can also change it, as by hydrolysing a silane's remaining ligands. So these numbers don't say whether a real film grows. No barrier in a layer has been checked against a measurement. Forty cases on layers were searched again, from another seed and with twice the effort. In r²SCAN+rVV10, 76 bound states moved by 0.06 eV on average (5% of the binding), and three were lower by 0.2 to 0.9 eV. 126 reactions' tops moved by 0.15 eV (13% of their mean distance from the gas's level): 12 were lower by 0.2 to 1.3 eV, and 14 higher by 0.2 to 1.0. So the fastest rate at 250 °C moved over a hundredfold on 17 of 75 faces. Both searches share their potentials and their rules for sites, and can miss the same path. These are calculated steps on ideal slabs, and no forecast of whether or where a film grows, even where the methods agree. A rule that we built on such steps called 22 of 50 published cases of selective deposition rightly (44%), where always saying “no selectivity” gets 25."], "members": [{"member": "bare Ru(0001)", "note": "[C₃H₄F₃S]* + Ru(tmm)(CO)₃ → [C₃H₄F₃S]Ru(tmm)(CO)₂* + CO, where the inhibitor's group is in square brackets. Its top is a constrained structure, and no saddle. Somewhere on its path other bonds changed too, or an inhibitor was pushed up.", "r²SCAN+rVV10": 0.81, "rev-vdW-DF2": 1.24, "optB88-vdW": 1.28}]}]}